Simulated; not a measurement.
{"title": "Ordered monolayers of R–NH₂ (R = butyl) on bare β-Mo₂N(001), with an N-rich top layer", "method": "Plane-wave PAW DFT in VASP 6.6.1, at 0 K with no vibrations. rev-vdW-DF2 relaxed the structures, and r²SCAN+rVV10, optB88-vdW and BEEF-vdW are single points on those. The three vdW-DFs use VASP's recommended PAW datasets at 500 eV, and r²SCAN+rVV10 harder ones at 600 eV. The single points have real-space projectors, a dipole correction and on a metal a finer mesh of k-points than the relaxations. Smearing is Gaussian, of 0.15 eV on a metal and otherwise 0.03, and energies are extrapolated to none. At each density, rigid molecules with extended chains were packed from random starts, the learned potential PET-MAD-S with D3 relaxed and varied the best of those, and DFT relaxed the lowest few. The free molecule is the lowest of up to four conformers, with its chain extended.", "known_errors": "This kind of calculation missed our marks against measured monolayers, each of which was compared at its measured density, or else at the one with the lowest energy per molecule. For 33 layers the change of work function was off by 0.5 to 0.6 eV (69 to 87%, by the functional), mostly too negative, which is about as poor as guessing one value. Only 8 of those were measured from a clean face, and there rev-vdW-DF2 was off by 0.4 eV (56%). The tilts of 22 were off by 23° (109%), mostly too large. The thicknesses of 13 were off by 18%, and the densities of 18 by 19%, both mostly too small. The energies are unchecked. A second, harder search of 55 random layers found a packing over 0.1 eV lower for 3 of them, by up to 0.3 eV (16%). It moved their changes of work function, which depend strongly on the packing, by about 0.14 eV (12%) on average, and by up to 1.6 eV. Finer k-points moved 16 layers' energies by at most 0.02 eV (0.3% on average). The layer is a perfect crystal with at most three molecules in its cell, on a flat face. So small a cell can space the heads unevenly, which overstates a layer's crowding. A real layer has disordered chains, domains and pinholes, and may rebuild the face, as thiolates do on Cu, Ag and Au by binding adatoms. The search started from the stated form of the head, with acidic protons free to move, so another form may be lower. No barrier to forming the layer, or to its falling apart, was calculated. The energies leave out the entropy that a gas loses on binding, and any solvent, so they don't by themselves say which density forms. ", "face": {"name": "bare β-Mo₂N(001), with an N-rich top layer", "made": "The slab was cut from the bulk crystal, with 4 atomic layers. The lowest 2 are held at the bulk's places. A wide search with a learned potential then found this form, in which the second layer's N have moved up into the top one. In rev-vdW-DF2, in our DFT code and a larger cell, it's 1.7 eV per nm² lower than the relaxed cut. It keeps the lattice constants of r²SCAN+rVV10, and was relaxed again in each layer's own cell.", "caveat": "In r²SCAN+rVV10 this slab can have weak magnetic moments, which may be an artefact of the functional. The values here are with no spin. A layer may bind the face as it was cut so much more strongly as to undo this form, which the search didn't try."}, "molecule": {"formula": "C₄H₁₁N", "smiles": "NCCCC", "R": "butyl"}, "equation": "R–NH₂ → RNH₂*", "notation": "* marks what is on the face, and a negative energy is downhill from the clean face and the gas. A tilt is from the face's normal, and the thickness runs from the clean face's highest atom to each molecule's highest, both other than H, and is averaged over the cell's molecules. The change of work function is that of the vacuum level over the face, against that under the slab.", "layers": [{"molecules_per_nm²": 5.54, "area_per_molecule_Å²": 18.0, "molecules_in_the_cell": 1, "k_points": "10×10", "energy_of_the_equation_per_molecule_eV": {"rev-vdW-DF2": -1.26, "r²SCAN+rVV10": -1.38, "optB88-vdW": -1.4, "BEEF-vdW": -0.79}, "energy_per_area_in_rev-vdW-DF2_eV_per_nm²": -7.0, "change_of_work_function_eV": {"rev-vdW-DF2": -2.42, "r²SCAN+rVV10": -2.38, "optB88-vdW": -2.41}, "work_function_of_the_clean_slab_eV": {"rev-vdW-DF2": 4.0, "r²SCAN+rVV10": 3.64, "optB88-vdW": 4.01, "BEEF-vdW": 3.96}, "tilt_of_each_tail_degrees": [20], "thickness_Å": 6.8, "gauche_bonds_within_the_cell's_tails": 0, "each_molecule's_bonds_to_the_face_Å": ["N–Mo 2.29"], "packings_relaxed_with_the_potential": 56, "DFT's_other_packings_above_it_eV_per_molecule": [0.04, 0.06]}, {"molecules_per_nm²": 3.69, "area_per_molecule_Å²": 27.1, "molecules_in_the_cell": 2, "k_points": "5×7", "energy_of_the_equation_per_molecule_eV": {"rev-vdW-DF2": -1.38, "r²SCAN+rVV10": -1.52, "optB88-vdW": -1.5, "BEEF-vdW": -0.92}, "energy_per_area_in_rev-vdW-DF2_eV_per_nm²": -5.1, "change_of_work_function_eV": {"rev-vdW-DF2": -2.06, "r²SCAN+rVV10": -2.02, "optB88-vdW": -2.07}, "work_function_of_the_clean_slab_eV": {"rev-vdW-DF2": 4.0, "r²SCAN+rVV10": 3.64, "optB88-vdW": 4.01, "BEEF-vdW": 3.96}, "tilt_of_each_tail_degrees": [41, 67], "thickness_Å": 5.1, "gauche_bonds_within_the_cell's_tails": 0, "each_molecule's_bonds_to_the_face_Å": ["N–Mo 2.29", "N–Mo 2.29"], "packings_relaxed_with_the_potential": 80, "DFT's_other_packings_above_it_eV_per_molecule": [0.03, 0.03]}], "between_the_densities": {"molecules_per_nm²_with_the_lowest_energy_per_molecule": {"rev-vdW-DF2": 3.69, "r²SCAN+rVV10": 3.69, "optB88-vdW": 3.69, "BEEF-vdW": 3.69}, "one_density_is_within_0.05_eV_of_the_lowest_in_every_method": true, "energy_of_each_added_molecule_eV": {"from 3.69 to 5.54 per nm²": {"rev-vdW-DF2": -1.0, "r²SCAN+rVV10": -1.1, "optB88-vdW": -1.2, "BEEF-vdW": -0.6}}, "note": "An added molecule's energy is a small difference between two layers, which magnifies their errors several times."}, "structure_of_one_layer": {"molecules_per_nm²": 5.54, "cell_Å": [[3.004, -3.004, 0.0], [3.004, 3.004, 0.0], [0.0, 0.0, 30.0]], "atoms_Å": ["Mo 3.00 0.00 1.00 held", "N 1.50 -1.50 1.11 held", "Mo 0.00 0.00 1.22 held", "Mo 1.50 1.50 2.97 held", "N 3.00 0.00 3.09 held", "Mo 1.50 -1.50 3.20 held", "Mo 3.02 3.03 5.06", "Mo 2.99 -0.05 5.13", "Mo 1.41 -1.52 6.99", "N 3.03 3.09 7.12", "Mo 1.63 1.50 6.98", "N 3.03 -0.11 7.22", "N 1.64 -1.34 9.27", "C 1.31 -2.32 10.32", "C 2.06 -2.06 11.62", "C 1.80 -3.08 12.72", "C 2.61 -2.82 13.99", "H 2.66 -1.20 9.23", "H 1.24 -0.42 9.48", "H 1.57 -3.33 9.92", "H 0.22 -2.30 10.47", "H 3.15 -2.03 11.39", "H 1.81 -1.04 11.99", "H 2.04 -4.09 12.34", "H 0.73 -3.09 12.97", "H 3.70 -2.82 13.78", "H 2.37 -1.84 14.43", "H 2.42 -3.59 14.76"]}, "run_times": ["rev-vdW-DF2 relaxation of a molecule in VASP, with the learned potential PET-MAD-S choosing the steps, 2 runs (16 atoms): 189 to 276 s each on 32 vCPUs (AMD EPYC).", "single points of a molecule in VASP, in rev-vdW-DF2, optB88-vdW, BEEF-vdW (16 atoms): 224 s on 32 vCPUs (AMD EPYC).", "single points of a molecule in VASP, in r²SCAN+rVV10 (16 atoms): 197 s on 32 vCPUs (Intel Xeon).", "search over packings with the learned potential PET-MAD-S and D3 (28 atoms): 106 s on 16 vCPUs (Intel Xeon).", "rev-vdW-DF2 relaxation in VASP, with the learned potential PET-MAD-S choosing the steps, 7 runs (12 to 36 atoms): 399 to 2,324 s each on 16 vCPUs (AMD EPYC, Intel Xeon).", "single points in VASP, in rev-vdW-DF2, optB88-vdW, BEEF-vdW, 3 runs (12 to 36 atoms): 833 to 2,149 s each on 16 vCPUs (AMD EPYC, Intel Xeon).", "single points in VASP, in r²SCAN+rVV10, 4 runs (12 to 68 atoms): 758 to 5,149 s each on 32 vCPUs (AMD EPYC, Intel Xeon).", "single points in VASP, in rev-vdW-DF2, with spin (28 atoms): 494 s on 16 vCPUs (AMD EPYC).", "search over packings with the learned potential PET-MAD-S and D3 (68 atoms): 344 s on 32 vCPUs (AMD EPYC).", "rev-vdW-DF2 relaxation in VASP, with the learned potential PET-MAD-S choosing the steps, 3 runs (68 atoms): 2,845 to 4,205 s each on 32 vCPUs (Intel Xeon).", "single points in VASP, in rev-vdW-DF2, optB88-vdW, BEEF-vdW (68 atoms): 2,507 s on 32 vCPUs (AMD EPYC).", "single points in VASP, in rev-vdW-DF2, with spin (68 atoms): 1,034 s on 32 vCPUs (Intel Xeon)."]}